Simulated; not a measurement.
{"property": "local vibrational modes of a defect", "host": "4H-SiC", "formula": "SiC", "defect": "B on a site of Si paired with Mg on a site of Si", "symbol": "B_Si–Mg_Si", "charge": "0", "space_group_of_the_host": "P6_3mc", "series": ["Local modes of B on a site of Si paired with another defect, in 4H-SiC", "Local modes of B_Si–Mg_Si in 4H-SiC, by charge", "Local modes of B_Si–Mg_Si(0) across hosts"], "method": "Every value is calculated by DFT, and not measured, in the plane-wave PAW program VASP 6.6.1, and is in the meta-GGA r²SCAN unless it's under another method's name. The cell has 96 sites, on the lattice of r²SCAN in our DFT code, with one mean-value k-point, a cutoff of 500 eV and the PAW files B_GW, C_GW_new, Mg and Si. Each run began with a rough one in PBEsol. The form and spin that it starts from were the lowest at this charge in HSE06, in a search of many sites, shapes and spins in our DFT code, on an earlier build, in which this charge is stable for some Fermi levels. That leaves out states whose carrier spreads into the host's bands. Such a search misses a lower form in about 4% of cases. r²SCAN relaxed that start, and moved the light atom (B#1) by ±0.02 Å along three axes. The other force constants began as the perfect supercell's in r²SCAN, with guessed springs for new bonds. Those that a local mode needs were then calculated, by further moves along it, until at least 95% of it lay along calculated moves. That analysis is by our own code. To compare methods, the screened hybrid HSE06 and the GGAs PBEsol and RPBE were each set to relax the defect in that cell, and to move it there along the highest of those modes, up to three (only the highest of a degenerate set), allowing for a small change in their shape. All keep that one lattice. Each method's own would change its values. There is no dispersion term, spin–orbit coupling, temperature or zero-point expansion of the lattice.", "lab_check": "For modes of heavier atoms, r²SCAN passed a check against 45 measured lines in semiconductors, with none in an oxide. It found no mode for one. Its harmonic values of the rest were 2.0% off on average and 9% at worst, and its changes between defects in one host were 8% off, with the right sign in 269 of the 270 that were over 3%. HSE06 was about 2% off, and PBEsol and RPBE 3 to 4% too low. Over both H and heavier atoms, 45 isotope shifts were 4.6% off. Most of the measured lines were read in abstracts, reviews and tables, and no mode in a gap of the host's bands was among them.", "known_error": "In 95 defects in oxides, nitrides and other crystals with wide gaps, a cell of about twice this size changed local modes by 0.5% on average and 2.6% at most, but for one that relaxed otherwise. A 2×2×2 k-mesh changed those of about 120 defects by 0.2% on average and 3% at most. Harder PAW files at 950 eV changed 115 defects' modes by 0.5% on average and 7% at most. Moving every atom changed three defects' by at most 0.2%. A mode near a band's edge can count as local in one cell and not in another, and one can be missed if it's weakly localised, above all in a gap, or if it lies mostly on a displaced neighbour. Under 1,000 cm⁻¹ HSE06's values, which come from its forces, are now and then rough. ", "definitions": "A local mode here lies outside the perfect crystal's phonon bands (over 1% above their top, or in a gap and 2.5% clear of them), and has at least 30% of its kinetic energy on the light atoms and their neighbours. The defect's other atoms may have modes of their own, which are given apart, and only where they were calculated and lie over 2% above the bands. The point group is that of the atoms within about 3 Å of the defect, to 0.05 Å. Modes that it makes degenerate are given as one, at their mean, since the cell's shape and its k-points can split them, and can lower the point group too. Wavenumbers are harmonic unless they're called anharmonic, and are for each element's commonest isotope. Whether a mode shows in infrared absorption or Raman scattering isn't calculated. A light atom's force constants and own wavenumbers are with every other atom held, along its three principal axes, and aren't lines of a spectrum. Its quartiles are those of the wavenumbers among which its kinetic energy along that axis is shared once all atoms move. Inside the host's bands these are rough, since they rest mostly on the perfect crystal's force constants, and are no sharp lines. A small v is a vacancy.", "notes": ["In the search another spin lay within about 0.1 eV, so its spin is undecided."], "structure_in_r²SCAN": {"shape": "One Mg lies on a 4-fold site of Si, with 4 C at 2.12 to 2.14 Å. One B lies on a 4-fold site of Si, with 4 C at 1.67 to 1.79 Å. Those two atoms are 3.01 Å apart.", "point_group": "C1", "atoms_Å": {"B#1": "0.000 0.000 0.000", "C#2": "1.427 0.555 -0.673", "C#3": "-1.417 0.837 -0.608", "C#4": "0.018 0.004 1.762", "C#5": "0.024 -1.680 -0.618", "Mg#6": "1.529 2.588 -0.086", "C#7": "1.562 2.677 2.056", "C#8": "-0.178 3.684 -0.713", "C#9": "3.260 3.663 -0.697"}, "largest_force_left_eV/Å": 0.007}, "electrons_in_r²SCAN": {"net_spin_μB": 3, "moments_in_the_atoms'_spheres_μB": {"C#2": 0.34, "C#5": 0.09, "Mg#6": 0.08, "C#7": 0.26, "C#8": 0.31, "C#9": 0.23}, "least_gap_within_one_spin_at_the_k_point_eV": 0.49, "energies_of_other_net_spins_above_it_unrelaxed_eV": {"1 μB": 0.14, "5 μB": 3.19}}, "top_of_the_host's_phonon_bands_in_r²SCAN": "956 cm⁻¹, from the force constants of a perfect cell of 160 sites. Those lack the long-range field of the longest longitudinal optical waves, which may lie higher, or in a gap. Without that field a gap among the optical bands can also close, and a mode in it then isn't listed.", "local_modes": [{"r²SCAN_wavenumber_cm⁻¹": 702, "degeneracy": 1, "lies": "in the gap between the host's phonon bands, from 627 to 740 cm⁻¹", "motion": "It's mostly a motion of other atoms, with under a tenth of its kinetic energy on B#1.", "shares_of_its_kinetic_energy": {"C#4": 0.33, "C#3": 0.23, "B#1": 0.09, "C#5": 0.05}, "moves_for_a_longest_of_1": {"B#1": "0.45 0.06 -0.28", "C#2": "-0.10 0.01 0.14", "C#3": "-0.60 0.42 -0.39", "C#4": "0.10 0.03 0.99", "C#5": "-0.06 -0.35 -0.11", "C#7": "-0.05 -0.04 0.05", "C#8": "-0.06 -0.02 -0.01", "C#9": "-0.03 0.00 0.05"}, "changes_of_bonds_with_those_moves": {"B#1–C#2": -0.66, "B#1–C#3": 1.07, "B#1–C#4": 1.27, "B#1–C#5": 0.32}, "isotopes_in_r²SCAN": [{"change": "¹⁰B in place of ¹¹B at B#1", "wavenumber_cm⁻¹": 705, "shift_cm⁻¹": 2.9}], "by_method_cm⁻¹": {"r²SCAN": 702, "HSE06": 720, "PBEsol": 703, "RPBE": 708}, "methods'_range_as_%_of_their_mean": 2.5}, {"r²SCAN_wavenumber_cm⁻¹": 674, "degeneracy": 1, "lies": "in the gap between the host's phonon bands, from 627 to 740 cm⁻¹", "shares_of_its_kinetic_energy": {"C#3": 0.28, "C#4": 0.26, "B#1": 0.13, "C#2": 0.04, "C#5": 0.02, "C#8": 0.02}, "moves_for_a_longest_of_1": {"B#1": "0.31 -0.31 0.55", "C#2": "-0.03 0.34 0.16", "C#3": "-0.83 0.42 -0.36", "C#4": "-0.01 -0.07 -0.96", "C#5": "0.02 -0.26 -0.08", "Mg#6": "0.02 -0.09 0.01", "C#7": "0.03 0.04 -0.09", "C#8": "-0.24 0.07 -0.09", "C#9": "0.05 0.03 -0.04"}, "changes_of_bonds_with_those_moves": {"B#1–C#3": 1.59, "B#1–C#4": -1.51, "B#1–C#5": 0.17}, "isotopes_in_r²SCAN": [{"change": "¹⁰B in place of ¹¹B at B#1", "wavenumber_cm⁻¹": 680, "shift_cm⁻¹": 5.6}], "by_method_cm⁻¹": {"r²SCAN": 674, "HSE06": 702, "PBEsol": 691, "RPBE": 694}, "methods'_range_as_%_of_their_mean": 4.0}, {"r²SCAN_wavenumber_cm⁻¹": 670, "degeneracy": 1, "lies": "in the gap between the host's phonon bands, from 627 to 740 cm⁻¹", "motion": "It's mostly a motion of other atoms, with under a tenth of its kinetic energy on B#1.", "shares_of_its_kinetic_energy": {"C#2": 0.37, "C#5": 0.09, "B#1": 0.08, "C#3": 0.08, "C#9": 0.04, "Mg#6": 0.03, "C#4": 0.02}, "moves_for_a_longest_of_1": {"B#1": "0.41 0.25 0.10", "C#2": "0.10 -0.90 -0.41", "C#3": "-0.23 0.36 -0.15", "C#4": "0.12 0.12 -0.18", "C#5": "-0.02 0.44 0.20", "Mg#6": "0.05 0.21 0.03", "C#8": "0.10 -0.07 0.05", "C#9": "-0.27 -0.16 0.14"}, "changes_of_bonds_with_those_moves": {"B#1–C#2": -0.43, "B#1–C#3": 0.66, "B#1–C#4": -0.29, "B#1–C#5": -0.22}, "isotopes_in_r²SCAN": [{"change": "¹⁰B in place of ¹¹B at B#1", "wavenumber_cm⁻¹": 673, "shift_cm⁻¹": 2.5}, {"change": "¹³C in place of ¹²C at C#2", "wavenumber_cm⁻¹": 661, "shift_cm⁻¹": -9.1}], "by_method_cm⁻¹": {"r²SCAN": 670, "HSE06": 673, "PBEsol": 650, "RPBE": 660}, "methods'_range_as_%_of_their_mean": 3.4}], "light_atoms_in_r²SCAN": [{"atom": "B#1", "neighbours_Å": {"C#2": 1.672, "C#3": 1.755, "C#4": 1.763, "C#5": 1.79}, "principal_axes": [{"axis": "-0.86 -0.19 0.47", "force_constant_eV/Å²": 17.8, "own_wavenumber_cm⁻¹": 662, "quartiles_cm⁻¹": [540, 630, 790]}, {"axis": "-0.51 0.27 -0.82", "force_constant_eV/Å²": 15.2, "own_wavenumber_cm⁻¹": 612, "quartiles_cm⁻¹": [550, 620, 670]}, {"axis": "-0.03 0.94 0.33", "force_constant_eV/Å²": 11.3, "own_wavenumber_cm⁻¹": 528, "quartiles_cm⁻¹": [450, 520, 560]}]}], "bonds_by_method_Å": {"B#1–C#2": {"r²SCAN": 1.672, "HSE06": 1.672, "PBEsol": 1.663, "RPBE": 1.666}}, "host_crystal": {"primitive_cell_Å": ["3.0779 0.0000 0.0000", "-1.5390 2.6655 0.0000", "0.0000 0.0000 10.0772"], "supercell_matrices": {"96 sites": [[4, 2, 0], [-2, 2, 0], [1, 2, 1]]}}, "run_times": ["r²SCAN relaxation, force constants and local modes, in VASP, in the small cell (96 atoms): 3,871 s on 16 vCPUs (AMD EPYC).", "HSE06 relaxation and displacements, in VASP, in the small cell (96 atoms): 2,220 s on 32 vCPUs (AMD EPYC).", "PBEsol relaxation and displacements, in VASP, in the small cell (96 atoms): 1,400 s on 16 vCPUs (AMD EPYC).", "RPBE relaxation and displacements, in VASP, in the small cell (96 atoms): 516 s on 16 vCPUs (AMD EPYC).", "r²SCAN single point at another spin, in VASP, in the small cell, 2 runs (96 atoms): 131 to 189 s each on 16 vCPUs (AMD EPYC, Intel Xeon)."]}